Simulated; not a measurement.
{"material": "Pnnm PtO₂(110) on F-43m ZnS(110)", "family": "junctions of semiconductors and insulators", "design": {"substrate": "ZnS", "film": "PtO2", "fit": 1}, "method": "One abrupt interface between two stoichiometric slabs in vacuum, at 0 K, with the film strained to the substrate. Indices are on the axes of each space group's standard setting. Each crystal was relaxed beforehand in r²SCAN+rVV10 in VASP. The learned potential PET-MAD ranked its faces and endings, and with D3 chose the arrangement, and but for magnetic metals and some other magnets set the film's thinning and inner displacements and each slab's far face, which DFT holds as they are. r²SCAN+rVV10 in our DFT code (PAW, 480 eV, dipole correction) relaxed up to 6 Å on each side of the interface, and the same atoms of each slab alone, for up to three pairs of endings. The values are those of the pair with the highest work of separation less the cost of its two cuts, which is the potential's less what the bare slabs gain in DFT. Band edges are those of the unstrained bulk crystals in HSE06, plus any spin–orbit shift from r²SCAN in VASP, lined up by the atoms' potentials in each slab's middle, and followed to the interface along any field there.", "check_against_measurements": {"summary": "The valence offsets were compared with published measurements on 103 pairs, whatever face was measured, and the conduction offsets on 40, many of them derived from measured gaps. They were 0.91 and 0.93 eV off (root mean square). Half of the valence offsets were within 0.38 eV, but 19 missed by over 1 eV, and the worst by 3.9 eV. Sorted afterwards, those with a face that is said to be made neutral by a partly filled plane, or with a warning of a field, did no better than predicting no change, and those with a gap of over 6 eV were about 1.2 eV off. The work and the dipole are unchecked. About a fifth of the library was added after this comparison: most of its magnets, ordered alloys and semimetals, every crystal of over 24 atoms, and those with Pr, Nd or a noble gas.", "properties": {"valence offset": {"bar": "missed, with a mean error in a change of 0.92 eV, against a bar of 0.35 and 1.76 for predicting no change", "least_change_taken_as_resolved": "0.95 eV"}, "conduction offset": {"bar": "missed, with a mean error in a change of 0.70 eV, against a bar of 0.35 and 1.42 for predicting no change", "least_change_taken_as_resolved": "0.95 eV"}}}, "known_limit": "Our DFT code often warns that a k-mesh, which is shifted off Γ, lacks the crystal's symmetry. For 107 bulk crystals with that warning, the HSE06 gaps were within 0.1 eV of VASP's. Its effect on the slabs is untested.", "warnings": ["Nothing tests how far the two crystals would react in time, or whether this interface could be grown. Other faces, endings or oxygen contents can give very different values."], "caution": "Some of these results are doubtful; see the notes after them.", "substrate": {"formula": "ZnS", "space_group": "F-43m", "lattice_lengths_A": [5.37, 5.37, 5.37], "face": "(110)", "cells_in_the_ending": 1, "outer_planes_before_relaxing": "ZnS, ZnS at 1.9 Å", "on_the_relaxed_bare_face": "each element's outermost atom lies at a depth of 0.0 Å for S and 0.6 Å for Zn", "hse06_gap_eV": 3.4, "r2scan_rvv10_gap_without_spin_orbit_coupling_eV": 2.7, "spin_orbit_coupling_included": true, "bare_ionisation_energy_eV": 6.79, "bare_electron_affinity_eV": 3.39}, "film": {"formula": "PtO2", "space_group": "Pnnm", "lattice_lengths_A": [4.501, 4.525, 3.154], "face": "(110)", "cells_in_the_ending": 1, "outer_planes_before_relaxing": "O, O at 0.9 Å, Pt₂ at 1.2 Å, O at 1.5 Å", "on_the_relaxed_bare_face": "each element's outermost atom lies at a depth of 0.0 Å for O and 1.2 Å for Pt", "note": "The lattice lengths are the unstrained crystal's, and the bare levels the strained film's.", "hse06_gap_eV": 2.11, "r2scan_rvv10_gap_without_spin_orbit_coupling_eV": 0.87, "spin_orbit_coupling_included": true, "bare_ionisation_energy_eV": 8.46, "bare_electron_affinity_eV": 6.35}, "fit": "3 cells of PtO₂(110) on 3 of ZnS(110), with [1-10] along [1-1-2], in 61.2 Å² and 186 atoms; the film is strained by +3.0% and −1.7% in the plane and +0.3% along its normal", "values": {"valence_offset_eV": 0.52, "conduction_offset_eV": -0.77, "work_of_separation_J_per_m2": 1.42, "shortest_distance_across_A": 1.66, "interface_dipole_eV": 2.19, "alignment": "straddling (type I), with the lower conduction edge in PtO₂ and the higher valence edge in PtO₂"}, "standard_errors": {}, "definitions": {"valence_offset_eV": "The film's valence edge less the substrate's.", "conduction_offset_eV": "The film's conduction edge less the substrate's.", "work_of_separation_J_per_m2": "The energy to part the interface into two relaxed slabs, with the film still strained.", "shortest_distance_across_A": "The shortest distance between an atom of the substrate and one of the film.", "interface_dipole_eV": "How far joining raises the film's levels against the substrate's, from where a common vacuum level puts them."}, "search": ["the learned potential PET-MAD, with D3's dispersion, relaxed 32 placings, and has a work of separation of 1.27 J/m² for this one", "ZnS ends, before relaxing and in one cell of its face, in ZnS, ZnS at 1.9 Å", "PtO₂ ends, before relaxing and in one cell of its face, in O, O at 0.9 Å, Pt₂ at 1.2 Å, O at 1.5 Å"], "other_endings": [], "bonding": "shortest distance across 1.66 Å (O–S, the film's atom first); contacts within 1.17 times their covalent radii and 0.7 Å of both atoms' shortest: O–S 1.6 per nm² at 1.66 Å, O–Zn 3.3 per nm² at 1.91–2.02 Å, Pt–Zn 1.6 per nm² at 2.43 Å, Pt–S 3.3 per nm² at 2.44–2.52 Å", "structure": {"cell_A": [[3.798, 5.37, 0.0], [-7.595, 5.37, 0.0], [0.0, 0.0, 53.76]], "symbols": "Zn S Zn S Zn S Zn S Zn S Zn S Zn S Zn S Zn S Zn S Zn S Zn S Zn S Zn S Zn S Zn S Zn S Zn S Zn S Zn S Zn S Zn S Zn S Zn S Zn S Zn S Zn S Zn S Zn S Zn S O O Pt Pt O O O O Pt Pt O O O O Pt Pt O O O O Pt Pt O O O O Pt Pt O O O O Pt Pt O O O O Pt Pt O O O O Pt Pt O O O O Pt Pt O O O O Pt Pt O O O O Pt Pt O O O O Pt Pt O O O O Pt Pt O O O O Pt Pt O O O O Pt Pt O O O O Pt Pt O O O O Pt Pt O O O O Pt Pt O O O O Pt Pt O O O O Pt Pt O O O O Pt Pt O O", "substrate_atoms": 60, "positions_from_the_learned_potential_A": [[-1.9, 8.44, 7.37], [-3.8, 4.12, 6.8], [-3.8, 5.37, 8.74], [-1.9, 6.71, 8.84], [-1.9, 8.07, 10.75], [-3.8, 9.42, 10.7], [-3.8, 5.37, 12.62], [-1.9, 6.71, 12.62], [-1.9, 8.06, 14.52], [-3.8, 4.03, 14.52], [-3.8, 5.37, 16.42], [-1.9, 6.71, 16.42], [-1.9, 8.06, 18.32], [-3.8, 9.4, 18.32], [-3.82, 5.33, 20.24], [-1.94, 6.71, 20.28], [-1.95, 7.9, 22.33], [-3.61, 9.53, 22.04], [-3.99, 5.1, 24.12], [-2.03, 6.33, 24.12], [1.9, 3.07, 7.37], [-3.8, 9.49, 6.8], [-3.8, 10.74, 8.74], [-5.7, 6.71, 8.84], [1.9, 2.7, 10.75], [0.0, 4.05, 10.7], [-3.8, 10.74, 12.62], [-5.7, 6.71, 12.62], [1.9, 2.69, 14.52], [-3.8, 9.4, 14.52], [0.0, 0.0, 16.42], [-5.7, 6.71, 16.42], [-5.7, 8.06, 18.32], [0.0, 4.03, 18.32], [-7.52, 5.44, 20.14], [-5.63, 6.79, 20.24], [2.03, 2.92, 22.03], [-0.04, 3.95, 22.02], [-7.17, 5.78, 23.65], [-5.34, 7.16, 23.98], [-1.9, 3.07, 7.37], [-0.0, 4.12, 6.8], [0.0, 5.37, 8.74], [-1.9, 1.34, 8.84], [-1.9, 2.7, 10.75], [-3.8, 4.05, 10.7], [-0.0, 5.37, 12.62], [1.9, 6.71, 12.62], [-1.9, 2.69, 14.52], [-0.0, 4.03, 14.52], [-0.0, 5.37, 16.42], [1.9, 6.71, 16.42], [-1.9, 2.69, 18.32], [-3.8, 4.03, 18.32], [-0.05, 5.39, 20.19], [1.89, 6.67, 20.19], [-1.98, 2.7, 22.04], [-3.9, 3.93, 22.11], [-0.12, 4.99, 24.06], [1.84, 6.42, 23.72], [-7.1, 5.06, 46.96], [1.81, 4.24, 46.01], [-5.25, 7.68, 45.73], [2.98, 5.88, 45.75], [0.35, 2.17, 45.77], [-3.45, 10.22, 44.48], [-4.97, 8.06, 43.77], [0.02, 1.69, 42.84], [-7.05, 5.12, 42.53], [1.18, 3.33, 42.53], [2.35, 4.98, 42.24], [-5.33, 7.55, 41.31], [-6.84, 5.41, 40.56], [1.92, 4.37, 39.65], [-5.14, 7.81, 39.33], [-0.71, 0.65, 39.33], [0.46, 2.3, 39.03], [-3.44, 10.22, 38.11], [-4.95, 8.08, 37.36], [0.01, 1.68, 36.44], [-7.05, 5.11, 36.13], [1.18, 3.32, 36.13], [2.35, 4.97, 35.83], [-5.35, 7.52, 34.91], [-6.86, 5.38, 34.16], [1.9, 4.35, 33.24], [-5.16, 7.79, 32.93], [-0.73, 0.62, 32.93], [0.44, 2.27, 32.63], [-3.46, 10.19, 31.7], [-4.97, 8.05, 30.96], [0.01, 1.68, 30.01], [-7.06, 5.11, 29.75], [1.18, 3.33, 29.73], [2.33, 4.97, 29.41], [-5.27, 7.64, 28.44], [-6.87, 5.37, 27.81], [1.97, 4.42, 26.38], [-5.11, 7.83, 26.39], [-0.66, 0.7, 26.59], [0.48, 2.35, 26.2], [-3.35, 10.32, 25.35], [-2.03, 1.48, 46.96], [-0.72, 6.03, 46.01], [-0.18, 4.1, 45.73], [0.45, 7.67, 45.75], [-2.18, 3.96, 45.77], [1.61, 6.64, 44.48], [0.09, 4.48, 43.77], [-2.52, 3.48, 42.84], [-1.98, 1.54, 42.53], [-1.35, 5.12, 42.53], [-0.18, 6.77, 42.24], [-0.27, 3.97, 41.31], [-1.78, 1.83, 40.56], [-0.62, 6.16, 39.65], [-0.08, 4.23, 39.33], [-3.24, 2.44, 39.33], [-2.07, 4.09, 39.03], [1.62, 6.64, 38.11], [0.11, 4.5, 37.36], [-2.52, 3.47, 36.44], [-1.99, 1.53, 36.13], [-1.35, 5.11, 36.13], [-0.18, 6.76, 35.83], [-0.29, 3.94, 34.91], [-1.8, 1.8, 34.16], [-0.64, 6.14, 33.24], [-0.1, 4.21, 32.93], [-3.26, 2.42, 32.93], [-2.09, 4.06, 32.63], [1.6, 6.61, 31.7], [0.09, 4.47, 30.96], [-2.51, 3.47, 30.03], [-1.99, 1.54, 29.74], [-1.34, 5.11, 29.74], [-0.19, 6.76, 29.45], [-0.23, 4.01, 28.54], [-1.8, 1.84, 27.78], [-0.48, 6.27, 26.71], [-0.01, 4.31, 26.41], [-3.18, 2.6, 26.51], [-2.0, 4.21, 26.16], [-1.83, 1.71, 25.24], [-4.57, 3.27, 46.96], [-3.25, 7.82, 46.01], [-2.71, 5.89, 45.73], [-2.09, 9.46, 45.75], [-4.72, 5.75, 45.77], [-0.92, 8.43, 44.48], [-2.44, 6.27, 43.77], [-5.05, 5.27, 42.84], [-4.52, 3.33, 42.53], [-3.89, 6.91, 42.53], [-2.72, 8.56, 42.24], [-2.8, 5.76, 41.31], [-4.31, 3.62, 40.56], [-3.15, 7.96, 39.65], [-2.61, 6.02, 39.33], [-5.77, 4.23, 39.33], [-4.6, 5.88, 39.03], [-0.91, 8.43, 38.11], [-2.42, 6.29, 37.36], [-5.06, 5.26, 36.44], [-4.52, 3.32, 36.13], [-3.88, 6.9, 36.13], [-2.71, 8.55, 35.83], [-2.82, 5.73, 34.91], [-4.33, 3.59, 34.16], [-3.17, 7.93, 33.24], [-2.63, 6.0, 32.93], [-5.79, 4.21, 32.93], [-4.62, 5.85, 32.63], [-0.93, 8.4, 31.7], [-2.44, 6.26, 30.96], [-5.05, 5.27, 29.99], [-4.51, 3.32, 29.75], [-3.87, 6.92, 29.71], [-2.71, 8.56, 29.45], [-2.76, 5.79, 28.47], [-4.29, 3.62, 27.78], [-3.1, 8.03, 26.74], [-2.47, 6.15, 26.49], [-5.73, 4.28, 26.57], [-4.52, 5.9, 26.27], [-4.48, 3.48, 25.22]], "relaxed_positions_A": [[-1.9, 8.44, 7.37], [-3.8, 4.12, 6.8], [-3.8, 5.37, 8.74], [-1.9, 6.71, 8.84], [-1.9, 8.07, 10.75], [-3.8, 9.42, 10.7], [-3.8, 5.37, 12.62], [-1.9, 6.71, 12.62], [-1.9, 8.06, 14.52], [-3.8, 4.03, 14.52], [-3.8, 5.37, 16.42], [-1.9, 6.71, 16.42], [-1.9, 8.06, 18.32], [-3.8, 9.4, 18.32], [-3.82, 5.33, 20.25], [-1.95, 6.71, 20.27], [-1.96, 7.91, 22.33], [-3.62, 9.54, 22.05], [-3.98, 5.07, 24.14], [-2.03, 6.33, 24.12], [1.9, 3.07, 7.37], [-3.8, 9.49, 6.8], [-3.8, 10.74, 8.74], [-5.7, 6.71, 8.84], [1.9, 2.7, 10.75], [0.0, 4.05, 10.7], [-3.8, 10.74, 12.62], [-5.7, 6.71, 12.62], [1.9, 2.69, 14.52], [-3.8, 9.4, 14.52], [0.0, 0.0, 16.42], [-5.7, 6.71, 16.42], [-5.7, 8.06, 18.32], [0.0, 4.03, 18.32], [-7.52, 5.44, 20.14], [-5.63, 6.79, 20.24], [2.03, 2.92, 22.04], [-0.04, 3.95, 22.01], [-7.17, 5.78, 23.69], [-5.34, 7.15, 24.0], [-1.9, 3.07, 7.37], [-0.0, 4.12, 6.8], [0.0, 5.37, 8.74], [-1.9, 1.34, 8.84], [-1.9, 2.7, 10.75], [-3.8, 4.05, 10.7], [0.0, 5.37, 12.62], [1.9, 6.71, 12.62], [-1.9, 2.69, 14.52], [0.0, 4.03, 14.52], [0.0, 5.37, 16.42], [1.9, 6.71, 16.42], [-1.9, 2.69, 18.32], [-3.8, 4.03, 18.32], [-0.06, 5.39, 20.19], [1.89, 6.67, 20.19], [-1.97, 2.69, 22.04], [-3.89, 3.92, 22.1], [-0.12, 4.98, 24.05], [1.84, 6.4, 23.72], [-7.06, 5.12, 46.96], [1.85, 4.3, 46.02], [-5.21, 7.74, 45.73], [3.02, 5.94, 45.75], [0.39, 2.23, 45.77], [-3.41, 10.28, 44.48], [-4.93, 8.12, 43.77], [0.06, 1.75, 42.84], [-7.01, 5.18, 42.53], [1.22, 3.39, 42.53], [2.39, 5.04, 42.24], [-5.29, 7.61, 41.31], [-6.8, 5.47, 40.56], [1.96, 4.44, 39.65], [-5.1, 7.87, 39.33], [-0.67, 0.71, 39.33], [0.5, 2.36, 39.03], [-3.4, 10.28, 38.11], [-4.91, 8.14, 37.36], [0.05, 1.74, 36.45], [-7.01, 5.18, 36.13], [1.22, 3.38, 36.13], [2.39, 5.03, 35.83], [-5.31, 7.58, 34.91], [-6.82, 5.44, 34.16], [1.94, 4.41, 33.24], [-5.12, 7.85, 32.93], [-0.69, 0.69, 32.93], [0.48, 2.34, 32.63], [-3.42, 10.25, 31.71], [-4.93, 8.11, 30.96], [0.03, 1.72, 30.03], [-7.03, 5.15, 29.75], [1.2, 3.37, 29.74], [2.36, 5.02, 29.43], [-5.29, 7.63, 28.47], [-6.87, 5.39, 27.8], [1.94, 4.39, 26.75], [-5.13, 7.82, 26.42], [-0.68, 0.68, 26.59], [0.47, 2.33, 26.19], [-3.42, 10.25, 25.37], [-1.99, 1.54, 46.96], [-0.68, 6.09, 46.02], [-0.14, 4.16, 45.73], [0.49, 7.73, 45.75], [-2.14, 4.02, 45.77], [1.66, 6.7, 44.48], [0.13, 4.54, 43.77], [-2.48, 3.54, 42.84], [-1.94, 1.6, 42.53], [-1.31, 5.18, 42.53], [-0.14, 6.83, 42.24], [-0.23, 4.03, 41.31], [-1.74, 1.89, 40.56], [-0.58, 6.23, 39.65], [-0.04, 4.29, 39.33], [-3.2, 2.5, 39.33], [-2.03, 4.15, 39.03], [1.66, 6.7, 38.11], [0.15, 4.56, 37.36], [-2.48, 3.53, 36.45], [-1.95, 1.6, 36.13], [-1.31, 5.18, 36.13], [-0.14, 6.82, 35.83], [-0.25, 4.0, 34.91], [-1.76, 1.86, 34.16], [-0.6, 6.2, 33.24], [-0.06, 4.27, 32.93], [-3.22, 2.48, 32.93], [-2.05, 4.13, 32.63], [1.64, 6.67, 31.71], [0.13, 4.53, 30.96], [-2.49, 3.5, 30.04], [-1.97, 1.58, 29.73], [-1.32, 5.15, 29.75], [-0.16, 6.8, 29.44], [-0.22, 4.04, 28.56], [-1.78, 1.88, 27.76], [-0.5, 6.26, 26.78], [-0.01, 4.31, 26.39], [-3.2, 2.59, 26.51], [-2.02, 4.2, 26.12], [-1.86, 1.68, 25.25], [-4.53, 3.33, 46.96], [-3.21, 7.88, 46.02], [-2.67, 5.95, 45.73], [-2.05, 9.52, 45.75], [-4.67, 5.81, 45.77], [-0.88, 8.49, 44.48], [-2.4, 6.33, 43.77], [-5.01, 5.33, 42.84], [-4.48, 3.39, 42.53], [-3.85, 6.97, 42.53], [-2.68, 8.62, 42.24], [-2.76, 5.82, 41.31], [-4.27, 3.68, 40.56], [-3.11, 8.02, 39.65], [-2.57, 6.08, 39.33], [-5.73, 4.29, 39.33], [-4.56, 5.94, 39.03], [-0.87, 8.49, 38.11], [-2.38, 6.35, 37.36], [-5.02, 5.32, 36.45], [-4.48, 3.39, 36.13], [-3.84, 6.97, 36.13], [-2.67, 8.61, 35.83], [-2.78, 5.79, 34.91], [-4.29, 3.65, 34.16], [-3.13, 7.99, 33.24], [-2.59, 6.06, 32.93], [-5.75, 4.27, 32.93], [-4.58, 5.92, 32.63], [-0.89, 8.46, 31.71], [-2.4, 6.32, 30.96], [-5.03, 5.3, 30.02], [-4.49, 3.36, 29.74], [-3.85, 6.96, 29.72], [-2.68, 8.6, 29.44], [-2.75, 5.8, 28.49], [-4.27, 3.65, 27.77], [-3.11, 8.01, 26.81], [-2.48, 6.14, 26.5], [-5.75, 4.26, 26.58], [-4.53, 5.89, 26.27], [-4.51, 3.45, 25.22]], "largest_force_eV_per_A": 0.025}, "notes_on_the_results": {"warnings": ["Alone, the slab of PtO₂ has states deep in its gap, as a face that isn't fully reconstructed does. Its bare levels, the dipole and the work may therefore be far from a real surface's, and so may the line-up where the crystals hardly bond.", "The joined cell has next to no gap in r²SCAN, so the offsets depend on how the states there are filled."]}, "run_times": ["structure search with the learned potential PET-MAD and D3 (186 atoms): 392 s on 16 vCPUs (AMD EPYC).", "r²SCAN+rVV10 potentials and edges of a bulk crystal in our DFT code, 2 runs (2 to 6 atoms): 4 to 5 s each on 16 vCPUs (AMD EPYC).", "HSE06 band edges of a bulk crystal in our DFT code, 2 runs (2 to 6 atoms): 6 to 9 s each on 16 vCPUs (AMD EPYC, Intel Xeon).", "r²SCAN+rVV10 relaxation of a slab in our DFT code, 3 runs (60 to 186 atoms): 36 to 1,014 s each on 16 vCPUs (AMD EPYC).", "r²SCAN+rVV10 single point of a slab in our DFT code, 3 runs (60 to 186 atoms): 26 to 234 s each on 16 vCPUs (AMD EPYC)."]}